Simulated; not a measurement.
{"series": "A film of a polar (Pca2₁) fluorite-type crystal (001), 8 cation planes thick, at the polar bulk's lattice, between Si-ended WSi₂(001) electrodes, polarised upwards, with one O moved from the film's outermost layer into the electrode at the bottom face", "what_changes": "the film", "about": "These values are gathered from the members' own records, and the series may have further members that aren't given here. A pair of members is compared in the methods that have both. The methods disagree on it if two put it in opposite orders, each by more than any stated margin, and it's otherwise too close to tell if one is within that margin. Signs are counted likewise. A percentage is null where the mean size is within the margin. Agreement between methods doesn't show that they're right.", "quantities": [{"quantity": "the energy to make the defect, in eV", "methods_and_checks": ["Each is a shorted, periodic stack at 0 K, relaxed in r²SCAN+rVV10 in VASP from one domain, with interfaces that the learned potential PET-MAD proposed. The other methods are single points on that structure. The electrodes are strained onto the film, by amounts and in cells that can differ between members. An alloy is one ordered arrangement. A stack with an electrode of pure Fe, Co or Ni has collinear spin, and any other has no spin, even if it's magnetic. A defect can trade electrons with the electrodes, and a charged one is then a sheet of charge, which can cost more than a dilute one would. Against measurements of which electrode takes more oxygen from Hf₀.₅Zr₀.₅O₂, three of four pairs are in the right order, which just misses our mark. TiN rightly comes before RuO₂, Mo and Pt, but W wrongly comes after Pt, by 0.3 eV (9%). Faces of nearly the same energy can have very different barriers, and the search can miss a lower one. Between HfO₂, Hf₀.₅Zr₀.₅O₂ and ZrO₂ on one electrode, beyond the usual shift between those films, 30% of the barriers differed by over 0.25 eV (14% of their mean), and the worst by 2.5 eV, which can reverse the change on switching. So such a difference may come from the face that was found, and not from the film or electrode."], "members": [{"member": "HfO₂", "note": "There is one in 52 Å², and the emptied site is -1.7 Å above the bottom cation plane and the atom is -4.9 Å above the bottom cation plane. Its cell has 52 Å², with an electrode strained by up to 3%. It has doubts on a distorted electrode.", "r²SCAN+rVV10": 4.0, "PBEsol": 3.61, "LDA": 3.49, "RPBE": 3.74}, {"member": "Hf₀.₅Zr₀.₅O₂", "note": "There is one in 53 Å², and the emptied site is -1.9 Å above the bottom cation plane and the atom is -4.9 Å above the bottom cation plane. Its cell has 53 Å², with an electrode strained by up to 4%. It has doubts on a distorted electrode.", "r²SCAN+rVV10": 3.82, "PBEsol": 3.47, "LDA": 3.38, "RPBE": 3.53}, {"member": "ZrO₂", "note": "There is one in 53 Å², and the emptied site is -1.8 Å above the bottom cation plane and the atom is -4.9 Å above the bottom cation plane. Its cell has 53 Å², with an electrode strained by up to 4%. It has doubts on a distorted electrode.", "r²SCAN+rVV10": 3.78, "PBEsol": 3.4, "LDA": 3.29, "RPBE": 3.53}], "agreement": {"margin": 0.05, "all methods": {"on_each_member's_sign": {"agree": 3, "disagree": 0}, "on_each_pair's_order": {"agree": 2, "disagree": 0, "too_close_to_tell": 1}}, "PBEsol against r²SCAN+rVV10": {"on_each_member's_sign": {"agree": 3, "disagree": 0}, "on_each_pair's_order": {"agree": 2, "disagree": 0, "too_close_to_tell": 1}, "mean_difference": -0.373, "mean_absolute_difference_as_percent_of_the_mean_size": 9.7, "mean_absolute_difference_in_changes_between_members_as_percent_of_their_mean_size": 18.2}, "LDA against r²SCAN+rVV10": {"on_each_member's_sign": {"agree": 3, "disagree": 0}, "on_each_pair's_order": {"agree": 2, "disagree": 0, "too_close_to_tell": 1}, "mean_difference": -0.48, "mean_absolute_difference_as_percent_of_the_mean_size": 12.4, "mean_absolute_difference_in_changes_between_members_as_percent_of_their_mean_size": 31.8}, "RPBE against r²SCAN+rVV10": {"on_each_member's_sign": {"agree": 3, "disagree": 0}, "on_each_pair's_order": {"agree": 2, "disagree": 0, "too_close_to_tell": 1}, "mean_difference": -0.267, "mean_absolute_difference_as_percent_of_the_mean_size": 6.9, "mean_absolute_difference_in_changes_between_members_as_percent_of_their_mean_size": 18.2}}}]}